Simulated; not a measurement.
{"material": "P6₃/mmc Ti(10-10) on P2₁/c XeF₃(010)", "family": "metals on semiconductors and insulators", "design": {"substrate": "XeF3", "film": "Ti", "fit": 1}, "method": "Our DFT code. r²SCAN+rVV10 with PAW at 480 eV and a dipole correction, on two stoichiometric slabs that meet at one interface, in vacuum. A metal's slab is about 12 Å thick, and another's about 18 to 22 Å, or less in the densest crystals. The learned potential PET-MAD, with D3, thins the strained film, relaxes each slab's far face, and searches the placings of a few stored endings. It moves a magnetic metal, and some other magnets, only as a whole, and those thin as a usual metal does. For up to three pairs of endings, DFT then relaxes up to 6 Å on each side of the interface, with the rest of the film rigid, and the same atoms of each slab alone. The values are those of the pair with the highest work of separation less the cost of its two cuts, which is the potential's less what the bare slabs gain in DFT. Band edges are the unstrained bulk crystals' in HSE06, plus spin–orbit shifts from r²SCAN in VASP where an element is as heavy as Cu (in a magnet, only with Se, Br, Te or I). They are lined up by the atoms' potentials in each slab's middle, and followed to the interface along any field there. Where a metal's carriers enter r²SCAN's own bands, they are read just behind the relaxed atoms. The crystals were relaxed once beforehand in VASP's r²SCAN+rVV10, and PET-MAD ranked their faces.", "check_against_measurements": {"summary": "The barriers were compared with published measurements on 249 pairs, whatever face was measured and with a pair's two barriers related by its measured gap, and were 0.45 eV off for electrons and 0.53 for holes (root mean square), with the largest misses on wide gaps. Their differences between two substrates under one metal beat predicting none, though for electrons only narrowly without the gaps of over 5 eV, but those between two metals on one substrate didn't: they were 0.44 eV off against 0.38, though 70% of those measured at 0.2 eV or more had the right sign. The works were compared with those of 62 pairs, mostly from liquid drops on ceramics or glass and then raised by 28% (the median by which the solid metals' calculated surface energies exceed their liquids' measured surface tensions), and were 0.76 J/m² too high on average, most of all on nitrides, SiC and diamond, and their differences were worse than predicting none (1.04 against 0.54 J/m²). The dipole is unchecked. Where two metals' barriers were calculated to differ by 0.65 eV or more, the measured difference was typically a third of that, so a ranking of metals is the calculation's, and may not hold in real contacts. The 25 electron barriers that were calculated at 0.6 eV or less, with 1.5 eV or more for holes, were 0.5 eV too low on average. About a fifth of the library was added after this comparison: most of its magnets, ordered alloys and semimetals, every crystal of over 24 atoms, and those with Pr, Nd or a noble gas. Eleven electron barriers with those metals, seven of them Cr's, were then 0.77 eV off, or 0.43 without Cr on BN, which was 2.2 eV too low. Three more were stopped unfinished.", "properties": {"electron barrier": {"bar": "missed, with an error in a change of substrate of 0.63 eV, against a bar of 0.40 and 1.31 for predicting no change", "least_change_taken_as_resolved": "0.65 eV"}, "hole barrier": {"bar": "missed, with an error in a change of substrate of 0.80 eV, against a bar of 0.40 and 1.71 for predicting no change", "least_change_taken_as_resolved": "0.8 eV"}}, "failed": {"a barrier's change between two metals on one substrate": "an error of 0.44 eV, against a bar of 0.40 and 0.38 for predicting no change", "work of separation": "an error in a change of 1.04 J/m², against a bar of 0.45 and 0.54 for predicting no change"}}, "known_limit": "Against measurements of liquid metals on crystals with a gap, this method's works of separation did worse than predicting no change. They are those of ideal, clean faces, and can be many times the measured ones, above all on diamond, SiC and nitrides.", "no_result": "In the learned potential PET-MAD the two crystals' atoms mix at once, so the search found no abrupt interface.", "run_times": ["HSE06 band edges of a bulk crystal in our DFT code (16 atoms): 10 s on 16 vCPUs (AMD EPYC).", "r²SCAN+rVV10 potentials and edges of a bulk crystal in our DFT code (16 atoms): 9 s on 16 vCPUs (AMD EPYC)."]}